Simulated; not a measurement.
{"material": "P4/mmm MnPt(001) on P6₃/mmc WSe₂(0001)", "family": "metals on semiconductors and insulators", "design": {"substrate": "WSe2", "film": "MnPt", "fit": 1}, "method": "One abrupt interface between two stoichiometric slabs in vacuum, at 0 K, with the film strained to the substrate. Indices are on the axes of each space group's standard setting. Each crystal was relaxed beforehand in r²SCAN+rVV10 in VASP. The learned potential PET-MAD ranked its faces and endings, and with D3 chose the arrangement, and but for magnetic metals and some other magnets set the film's thinning and inner displacements and each slab's far face, which DFT holds as they are. r²SCAN+rVV10 in our DFT code (PAW, 480 eV, dipole correction) relaxed up to 6 Å on each side of the interface, and the same atoms of each slab alone, for up to three pairs of endings. The values are those of the pair with the highest work of separation less the cost of its two cuts, which is the potential's less what the bare slabs gain in DFT. Band edges are those of the unstrained bulk crystals in HSE06, plus any spin–orbit shift from r²SCAN in VASP, lined up by the atoms' potentials in each slab's middle, and followed to the interface along any field there.", "check_against_measurements": {"summary": "The barriers were compared with published measurements on 249 pairs, whatever face was measured and with a pair's two barriers related by its measured gap, and were 0.45 eV off for electrons and 0.53 for holes (root mean square), with the largest misses on wide gaps. Their differences between two substrates under one metal beat predicting none, though for electrons only narrowly without the gaps of over 5 eV, but those between two metals on one substrate didn't: they were 0.44 eV off against 0.38, though 70% of those measured at 0.2 eV or more had the right sign. The works were compared with those of 62 pairs, mostly from liquid drops on ceramics or glass and then raised by 28% (the median by which the solid metals' calculated surface energies exceed their liquids' measured surface tensions), and were 0.76 J/m² too high on average, most of all on nitrides, SiC and diamond, and their differences were worse than predicting none (1.04 against 0.54 J/m²). The dipole is unchecked. Where two metals' barriers were calculated to differ by 0.65 eV or more, the measured difference was typically a third of that, so a ranking of metals is the calculation's, and may not hold in real contacts. The 25 electron barriers that were calculated at 0.6 eV or less, with 1.5 eV or more for holes, were 0.5 eV too low on average. About a fifth of the library was added after this comparison: most of its magnets, ordered alloys and semimetals, every crystal of over 24 atoms, and those with Pr, Nd or a noble gas. Eleven electron barriers with those metals, seven of them Cr's, were then 0.77 eV off, or 0.43 without Cr on BN, which was 2.2 eV too low. Three more were stopped unfinished.", "properties": {"electron barrier": {"bar": "missed, with an error in a change of substrate of 0.63 eV, against a bar of 0.40 and 1.31 for predicting no change", "least_change_taken_as_resolved": "0.65 eV"}, "hole barrier": {"bar": "missed, with an error in a change of substrate of 0.80 eV, against a bar of 0.40 and 1.71 for predicting no change", "least_change_taken_as_resolved": "0.8 eV"}}, "failed": {"a barrier's change between two metals on one substrate": "an error of 0.44 eV, against a bar of 0.40 and 0.38 for predicting no change", "work of separation": "an error in a change of 1.04 J/m², against a bar of 0.45 and 0.54 for predicting no change"}}, "known_limit": "Against measurements of liquid metals on crystals with a gap, this method's works of separation did worse than predicting no change. They are those of ideal, clean faces, and can be many times the measured ones, above all on diamond, SiC and nitrides.", "warnings": ["r²SCAN often makes a magnetic metal's moments too large, as it may MnPt's.", "Nothing tests how far the two crystals would react in time, or whether this interface could be grown. Other faces, endings or oxygen contents can give very different values."], "substrate": {"formula": "WSe2", "space_group": "P6_3/mmc", "lattice_lengths_A": [3.299, 3.299, 13.083], "face": "(0001)", "cells_in_the_ending": 1, "outer_planes_before_relaxing": "Se, W at 1.7 Å", "on_the_relaxed_bare_face": "each element's outermost atom lies at a depth of 0.0 Å for Se and 1.7 Å for W", "hse06_gap_eV": 1.42, "r2scan_rvv10_gap_without_spin_orbit_coupling_eV": 1.12, "spin_orbit_coupling_included": true, "bare_ionisation_energy_eV": 5.12, "bare_electron_affinity_eV": 3.7}, "film": {"formula": "MnPt", "space_group": "P4/mmm", "lattice_lengths_A": [2.826, 2.826, 3.649], "face": "(001)", "cells_in_the_ending": 1, "outer_planes_before_relaxing": "Pt₂, Mn₂ at 1.8 Å", "on_the_relaxed_bare_face": "each element's outermost atom lies at a depth of 0.0 Å for Pt and 1.7 Å for Mn", "note": "The lattice lengths are the unstrained crystal's, and the bare levels the strained film's.", "bare_work_function_eV": 5.17}, "fit": "3 cells of MnPt(001) on 5 of WSe₂(0001), with [010] along [1-100], in 47.1 Å² and 108 atoms; the film is strained by +1.1% and −2.7% in the plane and +0.9% along its normal", "values": {"electron_barrier_eV": 0.65, "hole_barrier_eV": 0.77, "work_of_separation_J_per_m2": 1.12, "shortest_distance_across_A": 2.56, "interface_dipole_eV": 0.82}, "standard_errors": {}, "definitions": {"electron_barrier_eV": "The substrate's conduction edge less the Fermi level.", "hole_barrier_eV": "The Fermi level less the substrate's valence edge.", "work_of_separation_J_per_m2": "The energy to part the interface into two relaxed slabs, with the film still strained.", "shortest_distance_across_A": "The shortest distance between an atom of the substrate and one of the film.", "interface_dipole_eV": "How far joining raises the film's levels against the substrate's, from where a common vacuum level puts them."}, "search": ["the learned potential PET-MAD, with D3's dispersion, relaxed 32 placings of 2 pairs of endings, and has a work of separation of 1.34 J/m² for this one", "WSe₂ ends, before relaxing and in one cell of its face, in Se, W at 1.7 Å", "MnPt ends, before relaxing and in one cell of its face, in Pt₂, Mn₂ at 1.8 Å", "the potential has no spin, and was given V in place of Mn", "in the search, magnetic MnPt kept its bulk's structure throughout"], "other_endings": ["in the same DFT with MnPt ending in Mn₂, Pt₂ at 1.8 Å, which ranks 0.27 J/m² behind: electron barrier 0.58 eV, hole barrier 0.84 eV, dipole +0.28 eV and work of separation 0.97 J/m², with a bare work function of 4.56 eV for MnPt and Mn–Se nearest across (its joined cell's furthest atom, of Se, moved 0.07 Å)"], "bonding": "shortest distance across 2.56 Å (Pt–Se, the film's atom first); contacts within 1.17 times their covalent radii and 0.7 Å of both atoms' shortest: Pt–Se 12.7 per nm² at 2.56–2.95 Å", "magnetism": ["bulk MnPt is antiferromagnetic, with 4.0 µB on Mn, which came lowest from 6 collinear starts in VASP's r²SCAN before it was relaxed, by 72 meV for each magnetic atom; longer and non-collinear orders weren't tried, and the real crystal's may differ", "in our DFT code's spheres, which differ from VASP's, its magnetic atoms nearest the interface have 3.9 µB on Mn, against 3.9 µB on Mn at the bare face; inside the slab they have 4.0 µB on Mn", "MnPt's cells are counted as magnetic ones, and its slab's moments needn't cancel", "with spins started as in the bulk, the joined cell has 0.0 µB, and its parts 0.0"], "moments_of_the_structures_atoms_bohr_magnetons": [0.0, -0.0, -0.0, -0.0, 0.0, 0.0, -0.0, 0.0, 0.0, 0.0, 0.0, -0.0, 0.0, -0.0, 0.0, -0.0, 0.0, -0.0, -0.0, -0.0, 0.0, -0.0, 0.0, 0.0, 0.0, -0.0, -0.0, -0.0, 0.0, -0.0, -0.0, -0.0, 0.0, -0.0, 0.01, -0.0, 0.0, -0.0, 0.0, -0.0, 0.0, 0.0, 0.0, 0.0, -0.0, 0.0, -0.0, -0.0, 0.0, -0.0, 0.0, -0.0, -0.0, -0.0, 0.0, -0.0, -0.0, -0.0, -0.0, -0.0, 4.25, -4.25, -0.0, 0.0, 4.0, -4.0, 0.0, -0.0, 4.0, -4.0, 0.0, -0.0, 3.92, -3.91, -0.0, -0.0, 4.25, -4.25, -0.0, 0.0, 4.0, -4.0, 0.0, -0.0, 4.0, -4.0, 0.0, -0.0, 3.92, -3.93, -0.0, 0.0, 4.25, -4.25, -0.0, 0.0, 4.0, -4.0, 0.0, -0.0, 4.0, -4.0, 0.0, -0.0, 3.92, -3.92, 0.0, -0.0], "structure": {"cell_A": [[0.0, 5.715, 0.0], [-8.248, -2.857, 0.0], [0.0, 0.0, 51.84]], "symbols": "Se W Se Se W Se Se W Se Se W Se Se W Se Se W Se Se W Se Se W Se Se W Se Se W Se Se W Se Se W Se Se W Se Se W Se Se W Se Se W Se Se W Se Se W Se Se W Se Se W Se Mn Mn Pt Pt Mn Mn Pt Pt Mn Mn Pt Pt Mn Mn Pt Pt Mn Mn Pt Pt Mn Mn Pt Pt Mn Mn Pt Pt Mn Mn Pt Pt Mn Mn Pt Pt Mn Mn Pt Pt Mn Mn Pt Pt Mn Mn Pt Pt", "substrate_atoms": 60, "positions_from_the_learned_potential_A": [[-4.94, 0.95, 6.66], [-6.59, 1.9, 8.32], [-4.95, 0.95, 9.98], [-6.6, 1.9, 13.3], [-4.95, 0.95, 14.96], [-6.6, 1.9, 16.63], [-4.95, 0.95, 19.84], [-6.6, 1.9, 21.5], [-4.95, 0.95, 23.17], [-6.63, 1.95, 26.47], [-4.98, 1.01, 28.14], [-6.65, 1.96, 29.8], [-1.64, 0.95, 6.66], [-3.3, 1.9, 8.32], [-1.65, 0.95, 9.98], [-3.3, 1.9, 13.3], [-1.65, 0.95, 14.96], [-3.3, 1.9, 16.63], [-1.65, 0.95, 19.84], [-3.3, 1.9, 21.5], [-1.65, 0.95, 23.17], [-3.33, 1.95, 26.47], [-1.68, 1.01, 28.14], [-3.33, 1.97, 29.82], [-3.29, 3.8, 6.66], [-4.95, -0.96, 8.32], [-3.3, 3.8, 9.98], [-4.95, -0.95, 13.3], [-3.3, 3.81, 14.96], [-4.95, -0.95, 16.63], [-3.3, 3.81, 19.84], [-4.95, -0.95, 21.5], [-3.3, 3.81, 23.17], [-4.98, -0.9, 26.47], [-3.33, 3.85, 28.14], [-4.98, -0.9, 29.78], [-6.59, -1.91, 6.66], [-8.24, -0.96, 8.32], [-6.59, -1.91, 9.98], [-0.0, 1.9, 13.3], [-6.6, -1.9, 14.96], [-0.0, 1.9, 16.63], [-6.6, -1.9, 19.84], [-0.0, 1.9, 21.5], [-6.6, -1.9, 23.17], [-0.03, 1.95, 26.47], [-6.63, -1.86, 28.13], [-0.02, 1.96, 29.8], [-8.24, 0.95, 6.66], [-1.65, 4.76, 8.32], [-8.24, 0.95, 9.98], [-1.65, 4.76, 13.3], [-0.0, 3.81, 14.96], [-1.65, 4.76, 16.63], [-0.0, 3.81, 19.84], [-1.65, 4.76, 21.5], [-0.0, 3.81, 23.17], [-1.69, 4.81, 26.47], [-0.04, 3.86, 28.13], [-1.69, 4.81, 29.78], [-3.37, 3.46, 45.18], [-3.37, 0.61, 45.18], [-4.74, -0.82, 43.34], [-1.99, 4.89, 43.34], [-3.37, 3.46, 41.5], [-3.37, 0.61, 41.5], [-4.74, -0.82, 39.66], [-1.99, 4.89, 39.66], [-3.37, 3.46, 37.82], [-3.37, 0.61, 37.82], [-4.74, -0.82, 35.98], [-1.99, 4.89, 35.98], [-3.37, 3.46, 34.14], [-3.37, 0.61, 34.14], [-4.74, -0.82, 32.3], [-1.99, 4.89, 32.3], [-0.62, 0.61, 45.18], [-0.62, 3.46, 45.18], [-1.99, 2.03, 43.34], [-7.49, -0.82, 43.34], [-0.62, 0.61, 41.5], [-0.62, 3.46, 41.5], [-1.99, 2.03, 39.66], [-7.49, -0.82, 39.66], [-0.62, 0.61, 37.82], [-0.62, 3.46, 37.82], [-1.99, 2.03, 35.98], [-7.49, -0.82, 35.98], [-0.62, 0.61, 34.14], [-0.62, 3.46, 34.14], [-1.99, 2.03, 32.3], [-7.49, -0.82, 32.3], [-6.11, 0.61, 45.18], [-6.11, 3.46, 45.18], [-7.49, 2.03, 43.34], [-4.74, 2.03, 43.34], [-6.11, 0.61, 41.5], [-6.11, 3.46, 41.5], [-7.49, 2.03, 39.66], [-4.74, 2.03, 39.66], [-6.11, 0.61, 37.82], [-6.11, 3.46, 37.82], [-7.49, 2.03, 35.98], [-4.74, 2.03, 35.98], [-6.11, 0.61, 34.14], [-6.11, 3.46, 34.14], [-7.49, 2.03, 32.3], [-4.74, 2.03, 32.3]], "relaxed_positions_A": [[-4.94, 0.95, 6.66], [-6.59, 1.9, 8.32], [-4.95, 0.95, 9.98], [-6.6, 1.9, 13.3], [-4.95, 0.95, 14.96], [-6.6, 1.9, 16.63], [-4.95, 0.95, 19.84], [-6.6, 1.9, 21.5], [-4.95, 0.95, 23.17], [-6.63, 1.95, 26.45], [-4.98, 1.0, 28.12], [-6.65, 1.95, 29.8], [-1.64, 0.95, 6.66], [-3.3, 1.9, 8.32], [-1.65, 0.95, 9.98], [-3.3, 1.9, 13.3], [-1.65, 0.95, 14.96], [-3.3, 1.9, 16.63], [-1.65, 0.95, 19.84], [-3.3, 1.9, 21.5], [-1.65, 0.95, 23.17], [-3.33, 1.94, 26.45], [-1.68, 1.0, 28.12], [-3.33, 1.96, 29.81], [-3.29, 3.8, 6.66], [-4.95, -0.96, 8.32], [-3.3, 3.8, 9.98], [-4.95, -0.95, 13.3], [-3.3, 3.81, 14.96], [-4.95, -0.95, 16.63], [-3.3, 3.81, 19.84], [-4.95, -0.95, 21.5], [-3.3, 3.81, 23.17], [-4.98, -0.91, 26.46], [-3.33, 3.84, 28.12], [-4.97, -0.91, 29.78], [-6.59, -1.91, 6.66], [-8.24, -0.96, 8.32], [-6.59, -1.91, 9.98], [0.0, 1.9, 13.3], [-6.6, -1.9, 14.96], [0.0, 1.9, 16.63], [-6.6, -1.9, 19.84], [0.0, 1.9, 21.5], [-6.6, -1.9, 23.17], [-0.03, 1.95, 26.45], [-6.64, -1.87, 28.12], [-0.02, 1.95, 29.8], [-8.24, 0.95, 6.66], [-1.65, 4.76, 8.32], [-8.24, 0.95, 9.98], [-1.65, 4.76, 13.3], [0.0, 3.81, 14.96], [-1.65, 4.76, 16.63], [0.0, 3.81, 19.84], [-1.65, 4.76, 21.5], [0.0, 3.81, 23.17], [-1.68, 4.81, 26.46], [-0.03, 3.85, 28.12], [-1.69, 4.8, 29.78], [-3.37, 3.46, 45.16], [-3.37, 0.61, 45.16], [-4.74, -0.82, 43.32], [-1.99, 4.89, 43.32], [-3.37, 3.46, 41.48], [-3.37, 0.61, 41.48], [-4.74, -0.82, 39.64], [-1.99, 4.89, 39.64], [-3.37, 3.46, 37.8], [-3.37, 0.61, 37.8], [-4.74, -0.82, 35.99], [-1.99, 4.89, 35.99], [-3.36, 3.49, 34.1], [-3.37, 0.58, 34.1], [-4.75, -0.82, 32.33], [-1.98, 4.9, 32.33], [-0.62, 0.61, 45.16], [-0.62, 3.46, 45.16], [-1.99, 2.04, 43.32], [-7.49, -0.82, 43.32], [-0.62, 0.61, 41.48], [-0.62, 3.46, 41.48], [-1.99, 2.04, 39.64], [-7.49, -0.82, 39.64], [-0.62, 0.61, 37.8], [-0.62, 3.46, 37.8], [-1.99, 2.04, 35.98], [-7.49, -0.82, 35.98], [-0.62, 0.6, 34.1], [-0.62, 3.48, 34.1], [-2.0, 2.05, 32.4], [-7.51, -0.81, 32.35], [-6.12, 0.61, 45.16], [-6.12, 3.46, 45.16], [-7.49, 2.04, 43.32], [-4.74, 2.04, 43.32], [-6.12, 0.61, 41.48], [-6.12, 3.46, 41.48], [-7.49, 2.04, 39.64], [-4.74, 2.04, 39.64], [-6.12, 0.61, 37.8], [-6.12, 3.46, 37.8], [-7.48, 2.04, 35.98], [-4.74, 2.04, 35.98], [-6.11, 0.59, 34.1], [-6.11, 3.48, 34.1], [-7.47, 2.04, 32.36], [-4.73, 2.04, 32.4]], "largest_force_eV_per_A": 0.038}, "run_times": ["structure search with the learned potential PET-MAD and D3 (108 atoms): 183 s on 16 vCPUs (AMD EPYC).", "r²SCAN+rVV10 potentials and edges of a bulk crystal in our DFT code (6 atoms): 6 s on 16 vCPUs (AMD EPYC).", "HSE06 band edges of a bulk crystal in our DFT code (6 atoms): 15 s on 16 vCPUs (AMD EPYC).", "r²SCAN+rVV10 relaxation of a slab in our DFT code, 5 runs (48 to 108 atoms): 42 to 1,915 s each on 16 vCPUs (AMD EPYC, Intel Xeon).", "r²SCAN+rVV10 single point of a slab in our DFT code, 2 runs (108 atoms): 257 to 273 s each on 60 vCPUs (AMD EPYC).", "r²SCAN+rVV10 single point of a slab in our DFT code, 3 runs (48 to 60 atoms): 141 to 194 s each on 16 vCPUs (Intel Xeon)."]}